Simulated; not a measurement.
{"series": "Diffusion of Cl along interfaces of W (bcc)", "what_changes": "the liner or cap", "about": "These values are gathered from the members' own records, and the series may have further members that aren't given here. A pair of members is compared in the methods that have both. The methods disagree on it if two put it in opposite orders, each by more than any stated margin, and it's otherwise too close to tell if one is within that margin. Signs are counted likewise. A percentage is null where the mean size is within the margin. Agreement between methods doesn't show that they're right.", "quantities": [{"quantity": "activation energy in the easiest direction, in eV", "methods_and_checks": ["r²SCAN forms and saddles in the DFT code, from a learned potential's search, with the other methods as single points on those structures, scaled to their own lattices. They're at 0 K, with one defect in a small periodic cell. Each activation energy counts from the lowest state in its own cell, so an interface that binds the mover can have a higher one than the crystal and still carry more. H, B, C, N and O were made to travel only as interstitials. Guests weren't tried inside the liner or cap. This sort missed its lab check, of activation energies along wires' interfaces. Differences between liners or caps were off by 0.39 eV, or 128% of their measured size. Real liners and caps are often amorphous, and ours are crystals."], "members": [{"member": "coherent interface of W(001) with TiN(001)", "r²SCAN": 1.93, "PBEsol": 1.79, "RPBE": 1.82}, {"member": "coincidence interface of W(001) with TiN(001)", "note": "For Cl as an interstitial, or on a site beside an interstitial W atom, at the interface: its highest hop along [-100] moves 4 atoms at once, by 6.9 Å in all, in a cell only 9.0 Å wide, so its barrier may depend on that width.", "r²SCAN": 2.8, "PBEsol": 2.72, "RPBE": 2.61}, {"member": "coincidence interface of W(110) with N-terminated TiN(111)", "r²SCAN": 3.01, "PBEsol": 3.55, "RPBE": 2.83}], "agreement": {"margin": 0.05, "all methods": {"on_each_member's_sign": {"agree": 3, "disagree": 0}, "on_each_pair's_order": {"agree": 3, "disagree": 0}}, "PBEsol against r²SCAN": {"on_each_member's_sign": {"agree": 3, "disagree": 0}, "on_each_pair's_order": {"agree": 3, "disagree": 0}, "mean_difference": 0.107, "mean_absolute_difference_as_percent_of_the_mean_size": 9.8, "mean_absolute_difference_in_changes_between_members_as_percent_of_their_mean_size": 63.0}, "RPBE against r²SCAN": {"on_each_member's_sign": {"agree": 3, "disagree": 0}, "on_each_pair's_order": {"agree": 3, "disagree": 0}, "mean_difference": -0.16, "mean_absolute_difference_as_percent_of_the_mean_size": 6.2, "mean_absolute_difference_in_changes_between_members_as_percent_of_their_mean_size": 7.4}}}, {"quantity": "segregation energy of the lowest state, in eV (negative where it's bound)", "methods_and_checks": ["r²SCAN forms and saddles in the DFT code, from a learned potential's search, with the other methods as single points on those structures, scaled to their own lattices. They're at 0 K, with one defect in a small periodic cell. Each activation energy counts from the lowest state in its own cell, so an interface that binds the mover can have a higher one than the crystal and still carry more. H, B, C, N and O were made to travel only as interstitials. Guests weren't tried inside the liner or cap. This sort missed its lab check, of activation energies along wires' interfaces. Differences between liners or caps were off by 0.39 eV, or 128% of their measured size. Real liners and caps are often amorphous, and ours are crystals."], "members": [{"member": "coherent interface of W(001) with TiN(001)", "r²SCAN": -0.3, "PBEsol": -0.04, "RPBE": -0.19}, {"member": "coincidence interface of W(001) with TiN(001)", "note": "For Cl as an interstitial, or on a site beside an interstitial W atom, at the interface: its highest hop along [-100] moves 4 atoms at once, by 6.9 Å in all, in a cell only 9.0 Å wide, so its barrier may depend on that width.", "r²SCAN": -4.16, "PBEsol": -3.71, "RPBE": -3.74}, {"member": "coincidence interface of W(110) with N-terminated TiN(111)", "r²SCAN": -2.69, "PBEsol": -1.89, "RPBE": -2.3}], "agreement": {"margin": 0.05, "all methods": {"on_each_member's_sign": {"agree": 2, "disagree": 0, "too_close_to_tell": 1}, "on_each_pair's_order": {"agree": 3, "disagree": 0}}, "PBEsol against r²SCAN": {"on_each_member's_sign": {"agree": 2, "disagree": 0, "too_close_to_tell": 1}, "on_each_pair's_order": {"agree": 3, "disagree": 0}, "mean_difference": 0.503, "mean_absolute_difference_as_percent_of_the_mean_size": 21.1, "mean_absolute_difference_in_changes_between_members_as_percent_of_their_mean_size": 14.0}, "RPBE against r²SCAN": {"on_each_member's_sign": {"agree": 3, "disagree": 0}, "on_each_pair's_order": {"agree": 3, "disagree": 0}, "mean_difference": 0.307, "mean_absolute_difference_as_percent_of_the_mean_size": 12.9, "mean_absolute_difference_in_changes_between_members_as_percent_of_their_mean_size": 8.0}}}, {"quantity": "activation energy in the easiest direction less the perfect crystal's, in eV", "methods_and_checks": ["r²SCAN forms and saddles in the DFT code, from a learned potential's search, with the other methods as single points on those structures, scaled to their own lattices. They're at 0 K, with one defect in a small periodic cell. Each activation energy counts from the lowest state in its own cell, so an interface that binds the mover can have a higher one than the crystal and still carry more. H, B, C, N and O were made to travel only as interstitials. Guests weren't tried inside the liner or cap. This sort missed its lab check, of activation energies along wires' interfaces. Differences between liners or caps were off by 0.39 eV, or 128% of their measured size. Real liners and caps are often amorphous, and ours are crystals."], "members": [{"member": "coherent interface of W(001) with TiN(001)", "r²SCAN": -2.05, "PBEsol": -2.23, "RPBE": -2.05}, {"member": "coincidence interface of W(001) with TiN(001)", "note": "For Cl as an interstitial, or on a site beside an interstitial W atom, at the interface: its highest hop along [-100] moves 4 atoms at once, by 6.9 Å in all, in a cell only 9.0 Å wide, so its barrier may depend on that width.", "r²SCAN": -1.18, "PBEsol": -1.3, "RPBE": -1.26}, {"member": "coincidence interface of W(110) with N-terminated TiN(111)", "r²SCAN": -0.97, "PBEsol": -0.48, "RPBE": -1.04}], "agreement": {"margin": 0.05, "all methods": {"on_each_member's_sign": {"agree": 3, "disagree": 0}, "on_each_pair's_order": {"agree": 3, "disagree": 0}}, "PBEsol against r²SCAN": {"on_each_member's_sign": {"agree": 3, "disagree": 0}, "on_each_pair's_order": {"agree": 3, "disagree": 0}, "mean_difference": 0.0633, "mean_absolute_difference_as_percent_of_the_mean_size": 18.8, "mean_absolute_difference_in_changes_between_members_as_percent_of_their_mean_size": 62.0}, "RPBE against r²SCAN": {"on_each_member's_sign": {"agree": 3, "disagree": 0}, "on_each_pair's_order": {"agree": 3, "disagree": 0}, "mean_difference": -0.05, "mean_absolute_difference_as_percent_of_the_mean_size": 3.6, "mean_absolute_difference_in_changes_between_members_as_percent_of_their_mean_size": 7.4}}}, {"quantity": "activation energy of that mover's dilute flux in the easiest direction less the perfect crystal's, in eV (with the segregation energy counted)", "methods_and_checks": ["r²SCAN forms and saddles in the DFT code, from a learned potential's search, with the other methods as single points on those structures, scaled to their own lattices. They're at 0 K, with one defect in a small periodic cell. Each activation energy counts from the lowest state in its own cell, so an interface that binds the mover can have a higher one than the crystal and still carry more. H, B, C, N and O were made to travel only as interstitials. Guests weren't tried inside the liner or cap. This sort missed its lab check, of activation energies along wires' interfaces. Differences between liners or caps were off by 0.39 eV, or 128% of their measured size. Real liners and caps are often amorphous, and ours are crystals."], "members": [{"member": "coherent interface of W(001) with TiN(001)", "r²SCAN": -2.34, "PBEsol": -2.27, "RPBE": -2.24}, {"member": "coincidence interface of W(001) with TiN(001)", "note": "For Cl as an interstitial, or on a site beside an interstitial W atom, at the interface: its highest hop along [-100] moves 4 atoms at once, by 6.9 Å in all, in a cell only 9.0 Å wide, so its barrier may depend on that width.", "r²SCAN": -5.33, "PBEsol": -5.02, "RPBE": -5.0}, {"member": "coincidence interface of W(110) with N-terminated TiN(111)", "r²SCAN": -3.66, "PBEsol": -2.37, "RPBE": -3.34}], "agreement": {"margin": 0.05, "all methods": {"on_each_member's_sign": {"agree": 3, "disagree": 0}, "on_each_pair's_order": {"agree": 3, "disagree": 0}}, "PBEsol against r²SCAN": {"on_each_member's_sign": {"agree": 3, "disagree": 0}, "on_each_pair's_order": {"agree": 3, "disagree": 0}, "mean_difference": 0.557, "mean_absolute_difference_as_percent_of_the_mean_size": 14.7, "mean_absolute_difference_in_changes_between_members_as_percent_of_their_mean_size": 40.8}, "RPBE against r²SCAN": {"on_each_member's_sign": {"agree": 3, "disagree": 0}, "on_each_pair's_order": {"agree": 3, "disagree": 0}, "mean_difference": 0.25, "mean_absolute_difference_as_percent_of_the_mean_size": 6.6, "mean_absolute_difference_in_changes_between_members_as_percent_of_their_mean_size": 7.7}}}]}